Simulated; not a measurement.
{"reaction": "RhH(PF3)4 + OH → Rh(PF3)4 + H2O", "what": "Abstraction in the gas: OH takes H from Rh.", "about": "One reaction of two uncharged molecules in the gas. The first is a precursor for atomic layer or chemical vapour deposition, a fragment of one or the product of its earlier exchanges, and the other a co-reactant, etchant, by-product or radical that it may meet. Such reactions run where doses overlap, and are only analogues of those on a surface. The reaction was listed by rule, so the same pair may react faster in another way, and its molecules may never have been made. Each is taken as a monomer, though some, such as BH3 and many of Al's, dimerise. Formulas show which atoms are joined, and no multiple bonds.", "method": {"program": "PySCF 2.15.1, in Gaussian basis sets with density fitting. Elements beyond Kr have scalar-relativistic core potentials, and lighter ones no relativity.", "search": "The learned potential OrbMol-v2 searched each molecule's shapes, conformers and spins. It sought the path from random guesses with the bonds half made, and by drawing the free molecules together, and followed each saddle down on both sides. Isomers of one complex are taken to interconvert freely.", "structures": "The lowest few forms of each molecule and the lowest path's saddles were relaxed in ωB97X-D3(BJ), in def2-TZVP with def2-SVP on C and H. So were that path's intermediates, and the reactants' complex and the deepest one where the potential binds them by over 34 kJ/mol, in one whole spin. That functional also gave the harmonic vibrations (by finite differences), the dipoles, the Mayer bond orders and the Hirshfeld charges, whose free atoms are spherical, spin-restricted Hartree–Fock ones.", "energies": "Single points on those structures in def2-TZVPD, with no counterpoise correction. ωB97M-V is the main method, and each molecule has the spin that is lowest in it. Open shells are unrestricted, and so is a singlet saddle, pair's complex or molecule with a partly filled d shell, where ωB97X-D3(BJ) finds that lower. Those states were tested for stability only in that functional, from which the others start. The d⁰ molecules of Cr, Ru and Os were tested too, unless a doubt says otherwise, but are taken as open shells only where all four functionals prefer that by 8 kJ/mol or more, since exact exchange favours it. Other singlet molecules are restricted and untested. r²SCAN has no exact exchange, and usually puts barriers too low. Spin–orbit coupling is left out, but for the levels of free O, OH and halogen atoms, which are from separate first-order PBE0 runs in our DFT code.", "thermal_terms": "Ideal gases at 1 bar, of rigid rotors with unscaled harmonic vibrations, each in one conformer. The entropy of modes under about 100 cm⁻¹ is damped by Grimme's formula. All the methods share these terms."}, "known_errors": ["Against measurements on small molecules, ωB97M-V missed three of our five marks. Its reaction enthalpies are off by 7 kJ/mol on average (8%) in 27 cases with no transition metal, which passed, and by 20 (24%) in 14 with one, which missed. Its 16 rates of abstraction are off threefold on average, which passed. Its 12 other rates are off twentyfold, and their changes between like cases by 106%, which missed. The worst are its only two of transition metals: Ti(NMe2)4 with NH3 is ten million times too slow, for no known reason, and Fe(CO)4 with H2, which changes spin, 20,000 times too fast. Its 20 activation energies are off by 7 kJ/mol (42%), which missed. In that order CCSD(T), which lacks that Ti case, is off by 6%, 16%, elevenfold, eightfold and 21%. Four more cases have no calculated rate. Nearly all the rates are of silanes and germanes, and none is of Mo, W, Ru, Rh or Ir, nor of an exchange between centres, a silylation, an addition to an oxo or a transfer of O.", "In 47 random cases with a rate, most of them small, a separate search from other random starts gave one over ten times higher in 1 (2%), by 300,000 times, and over ten times lower in 2.", "DFT refines only the potential's lowest saddle for a stage, unless that fails. "], "molecules": {"RhH(PF3)4": {"spin": "singlet", "reacting_bonds": ["Rh–H 1.59 Å, order 0.77"], "charges_e": ["Rh -0.02"], "dipole_D": 0.47, "symmetry_number": 3}, "OH": {"spin": "doublet", "dipole_D": 1.75, "symmetry_number": 1}, "Rh(PF3)4": {"spin": "doublet", "charges_e": ["Rh -0.02"], "dipole_D": 0.02, "symmetry_number": 3}, "H2O": {"spin": "singlet", "reacting_bonds": ["O–H 0.96 Å, order 1.00"], "dipole_D": 2.05, "symmetry_number": 2}}, "reaction_enthalpy_at_298_K_kJ_mol": {"ωB97M-V": -171.1, "PW6B95-D3(BJ)": -177.3, "PBE0-D3(BJ)": -169.3, "r²SCAN-D4": -164.1, "range": "13.2 kJ/mol, 8% of their mean size", "signs": "agree"}, "of_which_zero_point_kJ_mol": 10.8, "reaction_entropy_at_298_K_J_mol_K": 24.2, "ωB97M-V_reaction_free_energy_at_1_bar_kJ_mol": {"100 °C": -180.0, "200 °C": -182.2, "300 °C": -184.2, "400 °C": -186.1}, "paths": [{"whole_spin": "doublet", "tries": 312, "path": "The lowest found, which DFT didn't confirm whole, so it has no rate. A lower one may exist.", "stages": [{"no_saddle_in_DFT": "The potential has one between the reactants' complex and the products' complex. DFT converged no saddle from it.", "electronic_energy_of_the_potentials_saddle_over_the_free_reactants_kJ_mol": {"ωB97M-V": -3.3, "PW6B95-D3(BJ)": -4.1, "PBE0-D3(BJ)": -1.3, "r²SCAN-D4": -0.4, "range": "3.7 kJ/mol, of values near zero", "signs": "too near zero to tell"}}], "lowest_complexes_found": [{"what": "the reactants' complex", "enthalpy_over_the_free_reactants_at_298_K_kJ_mol": {"ωB97M-V": -6.4, "PW6B95-D3(BJ)": -6.6, "PBE0-D3(BJ)": -6.6, "r²SCAN-D4": -7.3, "range": "0.9 kJ/mol, of values near zero", "signs": "agree"}, "entropy_at_298_K_J_mol_K": -92.9, "parting": ["Rh–H 1.59 Å, order 0.76"], "forming": ["O–H 2.88 Å, order 0.00"], "charge_on_the_first_reactants_atoms_e": 0.0, "spin_on_them": 0.01}]}], "run_times": ["search over shapes, conformers and spins, with the learned potential OrbMol-v2, 4 runs (2 to 18 atoms): 9 to 80 s each on 4 vCPUs (AMD EPYC, Intel Xeon).", "ωB97X-D3(BJ) relaxations and vibrations, and single points in four functionals, in PySCF, 2 runs (17 to 18 atoms): 2,967 to 9,308 s each on 32 vCPUs (AMD EPYC).", "ωB97X-D3(BJ) relaxations and vibrations, and single points in four functionals, in PySCF, 2 runs (2 to 3 atoms): 7 to 18 s each on 4 vCPUs (AMD EPYC).", "search for a reaction's path, with the learned potential OrbMol-v2, 2 runs (20 atoms): 920 to 1,312 s each on 16 vCPUs (AMD EPYC).", "ωB97X-D3(BJ) saddle search and vibrations, and single points in four functionals, in PySCF (20 atoms): 13,767 s on 32 vCPUs (AMD EPYC).", "ωB97X-D3(BJ) relaxation of a complex, its vibrations, and single points in four functionals, in PySCF (20 atoms): 13,786 s on 32 vCPUs (AMD EPYC)."]}